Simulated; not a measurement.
{"material": "Pn-3m Ag₂O(110) on P-43m Cu₃VSe₄(110)", "family": "junctions of semiconductors and insulators", "design": {"substrate": "Cu3VSe4", "film": "Ag2O", "fit": 1}, "method": "One abrupt interface between two stoichiometric slabs in vacuum, at 0 K, with the film strained to the substrate. Indices are on the axes of each space group's standard setting. Each crystal was relaxed beforehand in r²SCAN+rVV10 in VASP. The learned potential PET-MAD ranked its faces and endings, and with D3 chose the arrangement, and but for magnetic metals and some other magnets set the film's thinning and inner displacements and each slab's far face, which DFT holds as they are. r²SCAN+rVV10 in our DFT code (PAW, 480 eV, dipole correction) relaxed up to 6 Å on each side of the interface, and the same atoms of each slab alone, for up to three pairs of endings. The values are those of the pair with the highest work of separation less the cost of its two cuts, which is the potential's less what the bare slabs gain in DFT. Band edges are those of the unstrained bulk crystals in HSE06, plus any spin–orbit shift from r²SCAN in VASP, lined up by the atoms' potentials in each slab's middle, and followed to the interface along any field there.", "check_against_measurements": {"summary": "The valence offsets were compared with published measurements on 103 pairs, whatever face was measured, and the conduction offsets on 40, many of them derived from measured gaps. They were 0.91 and 0.93 eV off (root mean square). Half of the valence offsets were within 0.38 eV, but 19 missed by over 1 eV, and the worst by 3.9 eV. Sorted afterwards, those with a face that is said to be made neutral by a partly filled plane, or with a warning of a field, did no better than predicting no change, and those with a gap of over 6 eV were about 1.2 eV off. The work and the dipole are unchecked. About a fifth of the library was added after this comparison: most of its magnets, ordered alloys and semimetals, every crystal of over 24 atoms, and those with Pr, Nd or a noble gas.", "properties": {"valence offset": {"bar": "missed, with a mean error in a change of 0.92 eV, against a bar of 0.35 and 1.76 for predicting no change", "least_change_taken_as_resolved": "0.95 eV"}, "conduction offset": {"bar": "missed, with a mean error in a change of 0.70 eV, against a bar of 0.35 and 1.42 for predicting no change", "least_change_taken_as_resolved": "0.95 eV"}}}, "warnings": ["Nothing tests how far the two crystals would react in time, or whether this interface could be grown. Other faces, endings or oxygen contents can give very different values."], "caution": "Some of these results are doubtful; see the notes after them.", "substrate": {"formula": "Cu3VSe4", "space_group": "P-43m", "lattice_lengths_A": [5.546, 5.546, 5.546], "face": "(110)", "cells_in_the_ending": 1, "outer_planes_before_relaxing": "CuSe, CuVSe₂ at 2.0 Å (the cut goes through a plane of Cu₂Se₂, and leaves it partly filled, with CuSe)", "on_the_relaxed_bare_face": "each element's outermost atom lies at a depth of 0.0 Å for Se, 1.7 Å for Cu and 1.8 Å for V", "hse06_gap_eV": 1.7, "r2scan_rvv10_gap_without_spin_orbit_coupling_eV": 0.99, "spin_orbit_coupling_included": true, "bare_ionisation_energy_eV": 6.35, "bare_electron_affinity_eV": 4.66}, "film": {"formula": "Ag2O", "space_group": "Pn-3m", "lattice_lengths_A": [4.729, 4.729, 4.729], "face": "(110)", "cells_in_the_ending": 1, "outer_planes_before_relaxing": "Ag, Ag₂O₂ at 1.7 Å (the cut goes through a plane of Ag₂, and leaves it partly filled, with Ag)", "on_the_relaxed_bare_face": "each element's outermost atom lies at a depth of 0.0 Å for Ag and 0.3 Å for O", "note": "The lattice lengths are the unstrained crystal's, and the bare levels the strained film's.", "hse06_gap_eV": 1.03, "r2scan_rvv10_gap_without_spin_orbit_coupling_eV": 0.24, "spin_orbit_coupling_included": true, "bare_ionisation_energy_eV": 5.34, "bare_electron_affinity_eV": 4.31}, "fit": "3 cells of Ag₂O(110) on 2 of Cu₃VSe₄(110), with [1-11] along [1-10], in 87.0 Å² and 222 atoms; the film is strained by −4.2% and −4.2% in the plane and +7.7% along its normal", "values": {"valence_offset_eV": 0.31, "conduction_offset_eV": -0.36, "work_of_separation_J_per_m2": 1.02, "shortest_distance_across_A": 1.88, "interface_dipole_eV": -0.7, "alignment": "straddling (type I), with the lower conduction edge in Ag₂O and the higher valence edge in Ag₂O"}, "standard_errors": {}, "definitions": {"valence_offset_eV": "The film's valence edge less the substrate's.", "conduction_offset_eV": "The film's conduction edge less the substrate's.", "work_of_separation_J_per_m2": "The energy to part the interface into two relaxed slabs, with the film still strained.", "shortest_distance_across_A": "The shortest distance between an atom of the substrate and one of the film.", "interface_dipole_eV": "How far joining raises the film's levels against the substrate's, from where a common vacuum level puts them."}, "search": ["the learned potential PET-MAD, with D3's dispersion, relaxed 32 placings, and has a work of separation of 1.02 J/m² for this one", "Cu₃VSe₄ ends, before relaxing and in one cell of its face, in CuSe, CuVSe₂ at 2.0 Å (the cut goes through a plane of Cu₂Se₂, and leaves it partly filled, with CuSe)", "Ag₂O ends, before relaxing and in one cell of its face, in Ag, Ag₂O₂ at 1.7 Å (the cut goes through a plane of Ag₂, and leaves it partly filled, with Ag)"], "other_endings": [], "bonding": "shortest distance across 1.88 Å (O–Cu, the film's atom first); contacts within 1.17 times their covalent radii and 0.7 Å of both atoms' shortest: O–Cu 2.3 per nm² at 1.88 Å, Ag–Se 6.9 per nm² at 2.58–3.02 Å, Ag–V 2.3 per nm² at 2.95–3.11 Å", "structure": {"cell_A": [[0.0, 7.844, 0.0], [-11.093, 0.0, 0.0], [0.0, 0.0, 61.44]], "symbols": "Cu Se Cu V Se Se Se Cu Cu Se Cu V Se Se Se Cu Cu Se Cu V Se Se Se Cu Cu Se Cu V Se Se Se Cu Cu Se Cu V Se Se Se Cu Cu Se Cu V Se Se Se Cu Cu Se Cu V Se Se Se Cu Cu Se Cu V Se Se Se Cu Cu Se Cu V Se Se Se Cu Cu Se Cu V Se Se Se Cu Cu Se Cu V Se Se Se Cu Cu Se Cu V Se Se Se Cu Ag Ag Ag O O Ag Ag Ag Ag O O Ag Ag Ag Ag O O Ag Ag Ag Ag O O Ag Ag Ag Ag O O Ag Ag Ag Ag O O Ag Ag Ag Ag O O Ag Ag Ag Ag O O Ag Ag Ag Ag O O Ag Ag Ag Ag O O Ag Ag Ag Ag O O Ag Ag Ag Ag O O Ag Ag Ag Ag O O Ag Ag Ag Ag O O Ag Ag Ag Ag O O Ag Ag Ag Ag O O Ag Ag Ag Ag O O Ag Ag Ag Ag O O Ag Ag Ag Ag O O Ag Ag Ag Ag O O Ag Ag Ag Ag O O Ag", "substrate_atoms": 96, "positions_from_the_learned_potential_A": [[-2.46, 2.01, 7.09], [-1.44, 0.02, 6.63], [-5.55, 0.0, 8.53], [-2.79, 7.82, 8.56], [-4.17, 1.98, 8.61], [-4.08, 5.95, 8.48], [-1.42, 7.82, 10.47], [-2.81, 5.87, 10.5], [-2.75, 1.95, 10.53], [-1.42, 3.93, 10.56], [-5.55, 3.92, 12.48], [-2.77, 3.92, 12.48], [-4.13, 5.84, 12.48], [-4.13, 2.0, 12.48], [-1.42, 3.92, 14.4], [-2.77, 1.96, 14.44], [-2.77, 5.88, 14.44], [-1.42, 0.0, 14.48], [-5.55, 0.0, 16.4], [-2.77, 0.0, 16.4], [-4.13, 1.92, 16.4], [-4.13, 5.92, 16.4], [-1.42, 0.0, 18.32], [-2.77, 5.88, 18.36], [-2.77, 1.96, 18.36], [-1.42, 3.92, 18.4], [-5.55, 3.92, 20.32], [-2.77, 3.92, 20.32], [-4.13, 5.84, 20.32], [-4.13, 2.0, 20.32], [-1.42, 3.92, 22.24], [-2.77, 1.96, 22.29], [-2.77, 5.88, 22.29], [-1.42, 0.0, 22.33], [-5.55, 0.0, 24.25], [-2.77, 0.0, 24.25], [-4.13, 1.92, 24.25], [-4.13, 5.92, 24.25], [-1.41, 0.01, 26.17], [-2.77, 5.91, 26.21], [-2.73, 1.99, 26.17], [-1.44, 3.97, 26.2], [-5.53, 3.88, 28.07], [-2.73, 3.92, 28.17], [-4.12, 5.91, 28.23], [-4.1, 2.0, 28.09], [-1.27, 3.82, 29.95], [-4.9, 4.97, 30.28], [-8.0, 2.01, 7.09], [-6.98, 0.02, 6.63], [-0.0, 0.0, 8.53], [-8.33, 7.82, 8.56], [-9.72, 1.98, 8.61], [-9.63, 5.95, 8.48], [-6.97, 7.82, 10.47], [-8.36, 5.87, 10.5], [-8.3, 1.95, 10.53], [-6.96, 3.93, 10.56], [0.0, 3.92, 12.48], [-8.32, 3.92, 12.48], [-9.68, 5.84, 12.48], [-9.68, 2.0, 12.48], [-6.96, 3.92, 14.4], [-8.32, 1.96, 14.44], [-8.32, 5.88, 14.44], [-6.96, 0.0, 14.48], [0.0, 0.0, 16.4], [-8.32, 0.0, 16.4], [-9.68, 1.92, 16.4], [-9.68, 5.92, 16.4], [-6.96, 0.0, 18.32], [-8.32, 5.88, 18.36], [-8.32, 1.96, 18.36], [-6.96, 3.92, 18.4], [0.0, 3.92, 20.32], [-8.32, 3.92, 20.32], [-9.68, 5.84, 20.32], [-9.68, 2.0, 20.32], [-6.96, 3.92, 22.24], [-8.32, 1.96, 22.29], [-8.32, 5.88, 22.29], [-6.96, 0.0, 22.33], [0.0, 0.0, 24.25], [-8.32, 0.0, 24.25], [-9.68, 1.92, 24.25], [-9.68, 5.92, 24.25], [-6.96, 7.84, 26.16], [-8.35, 5.91, 26.24], [-8.3, 1.96, 26.19], [-6.99, 3.94, 26.21], [-11.03, 3.92, 28.0], [-8.31, 3.88, 28.15], [-9.62, 5.84, 28.27], [-9.68, 1.97, 28.14], [-6.96, 3.65, 30.01], [-8.29, 5.59, 30.21], [-2.55, 6.51, 54.81], [-2.88, 4.17, 53.57], [-1.18, 1.79, 53.59], [-1.09, 7.58, 53.67], [-0.9, 3.79, 53.9], [-0.18, 4.29, 52.04], [-1.92, 7.0, 51.86], [-1.18, 1.65, 50.15], [-3.02, 4.25, 50.15], [-10.56, 4.81, 50.16], [-2.89, 6.3, 50.17], [-2.12, 6.86, 48.35], [-0.26, 4.25, 48.34], [-3.04, 4.25, 46.55], [-1.19, 1.63, 46.54], [-1.31, 7.43, 46.55], [-1.07, 3.68, 46.55], [-0.27, 4.25, 44.75], [-2.1, 6.87, 44.74], [-1.19, 1.64, 42.95], [-3.04, 4.25, 42.94], [-10.56, 4.82, 42.95], [-2.92, 6.29, 42.95], [-2.12, 6.86, 41.15], [-0.26, 4.25, 41.14], [-3.04, 4.25, 39.35], [-1.19, 1.63, 39.34], [-1.31, 7.43, 39.34], [-1.07, 3.68, 39.35], [-0.27, 4.25, 37.54], [-2.1, 6.87, 37.54], [-1.33, 1.71, 35.8], [-3.05, 4.38, 35.72], [-10.33, 4.93, 35.92], [-2.85, 6.44, 35.65], [-2.04, 6.87, 33.77], [-0.2, 4.2, 34.28], [-2.98, 4.29, 32.65], [-1.21, 1.47, 32.33], [-1.39, 7.31, 31.82], [-1.09, 3.47, 32.66], [-9.87, 1.7, 30.69], [-6.25, 3.89, 54.81], [-6.58, 1.56, 53.57], [-4.87, 7.02, 53.59], [-4.79, 4.97, 53.67], [-4.6, 1.18, 53.9], [-3.88, 1.68, 52.04], [-5.62, 4.39, 51.86], [-4.87, 6.88, 50.15], [-6.71, 1.63, 50.15], [-3.16, 2.19, 50.16], [-6.59, 3.69, 50.17], [-5.82, 4.25, 48.35], [-3.95, 1.64, 48.34], [-6.74, 1.64, 46.55], [-4.89, 6.86, 46.54], [-5.01, 4.82, 46.55], [-4.77, 1.06, 46.55], [-3.97, 1.64, 44.75], [-5.8, 4.25, 44.74], [-4.89, 6.87, 42.95], [-6.74, 1.63, 42.94], [-3.16, 2.2, 42.95], [-6.62, 3.68, 42.95], [-5.82, 4.25, 41.15], [-3.95, 1.64, 41.14], [-6.74, 1.64, 39.35], [-4.89, 6.86, 39.34], [-5.01, 4.82, 39.34], [-4.77, 1.06, 39.35], [-3.97, 1.64, 37.54], [-5.8, 4.25, 37.54], [-4.88, 6.89, 35.64], [-6.72, 1.52, 35.66], [-3.29, 2.32, 35.73], [-6.47, 3.58, 35.7], [-5.82, 4.33, 33.88], [-4.01, 1.72, 33.88], [-6.7, 1.78, 32.3], [-4.78, 7.09, 32.2], [-4.9, 5.03, 32.16], [-4.7, 1.29, 31.97], [-2.5, 6.24, 30.29], [-9.95, 1.28, 54.81], [-10.28, 6.79, 53.57], [-8.57, 4.41, 53.59], [-8.48, 2.35, 53.67], [-8.3, 6.41, 53.9], [-7.58, 6.91, 52.04], [-9.32, 1.77, 51.86], [-8.57, 4.26, 50.15], [-10.41, 6.86, 50.15], [-6.86, 7.42, 50.16], [-10.29, 1.07, 50.17], [-9.52, 1.64, 48.35], [-7.65, 6.87, 48.34], [-10.44, 6.87, 46.55], [-8.59, 4.25, 46.54], [-8.71, 2.2, 46.55], [-8.47, 6.29, 46.55], [-7.67, 6.86, 44.75], [-9.5, 1.64, 44.74], [-8.59, 4.25, 42.95], [-10.44, 6.86, 42.94], [-6.86, 7.43, 42.95], [-10.32, 1.06, 42.95], [-9.52, 1.64, 41.15], [-7.65, 6.87, 41.14], [-10.44, 6.87, 39.35], [-8.59, 4.25, 39.34], [-8.71, 2.2, 39.34], [-8.47, 6.29, 39.35], [-7.67, 6.86, 37.54], [-9.5, 1.64, 37.54], [-8.4, 4.25, 35.81], [-10.42, 6.96, 35.91], [-6.91, 7.31, 35.65], [-10.45, 1.15, 35.79], [-9.5, 1.7, 34.06], [-7.58, 7.0, 33.68], [-10.44, 6.96, 31.9], [-8.76, 4.53, 32.75], [-8.68, 2.41, 32.36], [-8.42, 6.56, 31.81], [-3.38, 2.33, 30.6]], "relaxed_positions_A": [[-2.46, 2.01, 7.09], [-1.44, 0.02, 6.63], [-5.55, 0.0, 8.53], [-2.79, 7.82, 8.56], [-4.17, 1.98, 8.61], [-4.08, 5.95, 8.48], [-1.42, 7.82, 10.47], [-2.81, 5.87, 10.5], [-2.75, 1.95, 10.53], [-1.42, 3.93, 10.56], [-5.55, 3.92, 12.48], [-2.77, 3.92, 12.48], [-4.13, 5.84, 12.48], [-4.13, 2.0, 12.48], [-1.42, 3.92, 14.4], [-2.77, 1.96, 14.44], [-2.77, 5.88, 14.44], [-1.42, 0.0, 14.48], [-5.55, 0.0, 16.4], [-2.77, 0.0, 16.4], [-4.13, 1.92, 16.4], [-4.13, 5.92, 16.4], [-1.42, 0.0, 18.32], [-2.77, 5.88, 18.36], [-2.77, 1.96, 18.36], [-1.42, 3.92, 18.4], [-5.55, 3.92, 20.32], [-2.77, 3.92, 20.32], [-4.13, 5.84, 20.32], [-4.13, 2.0, 20.32], [-1.42, 3.92, 22.24], [-2.77, 1.96, 22.29], [-2.77, 5.88, 22.29], [-1.42, 0.0, 22.33], [-5.55, 0.0, 24.25], [-2.77, 0.0, 24.25], [-4.13, 1.92, 24.25], [-4.13, 5.92, 24.25], [-1.41, 0.01, 26.17], [-2.76, 5.9, 26.19], [-2.74, 1.99, 26.17], [-1.44, 3.96, 26.17], [-5.52, 3.94, 28.07], [-2.74, 3.92, 28.17], [-4.11, 5.92, 28.21], [-4.12, 2.01, 28.09], [-1.26, 3.83, 29.93], [-4.83, 4.91, 30.28], [-8.0, 2.01, 7.09], [-6.98, 0.02, 6.63], [-0.0, 0.0, 8.53], [-8.33, 7.82, 8.56], [-9.72, 1.98, 8.61], [-9.63, 5.95, 8.48], [-6.97, 7.82, 10.47], [-8.36, 5.87, 10.5], [-8.3, 1.95, 10.53], [-6.96, 3.93, 10.56], [0.0, 3.92, 12.48], [-8.32, 3.92, 12.48], [-9.68, 5.84, 12.48], [-9.68, 2.0, 12.48], [-6.96, 3.92, 14.4], [-8.32, 1.96, 14.44], [-8.32, 5.88, 14.44], [-6.96, 0.0, 14.48], [0.0, 0.0, 16.4], [-8.32, 0.0, 16.4], [-9.68, 1.92, 16.4], [-9.68, 5.92, 16.4], [-6.96, 0.0, 18.32], [-8.32, 5.88, 18.36], [-8.32, 1.96, 18.36], [-6.96, 3.92, 18.4], [0.0, 3.92, 20.32], [-8.32, 3.92, 20.32], [-9.68, 5.84, 20.32], [-9.68, 2.0, 20.32], [-6.96, 3.92, 22.24], [-8.32, 1.96, 22.29], [-8.32, 5.88, 22.29], [-6.96, 0.0, 22.33], [0.0, 0.0, 24.25], [-8.32, 0.0, 24.25], [-9.68, 1.92, 24.25], [-9.68, 5.92, 24.25], [-6.95, 7.83, 26.16], [-8.34, 5.89, 26.23], [-8.29, 1.94, 26.19], [-6.98, 3.93, 26.2], [-11.03, 3.92, 27.97], [-8.32, 3.87, 28.15], [-9.63, 5.85, 28.25], [-9.7, 1.96, 28.13], [-6.97, 3.7, 30.01], [-8.33, 5.59, 30.2], [-2.57, 6.52, 54.79], [-2.9, 4.18, 53.54], [-1.19, 1.8, 53.56], [-1.1, 7.59, 53.65], [-0.92, 3.8, 53.87], [-0.2, 4.3, 52.02], [-1.93, 7.01, 51.83], [-1.19, 1.65, 50.13], [-3.03, 4.25, 50.13], [-10.57, 4.81, 50.14], [-2.9, 6.31, 50.14], [-2.13, 6.87, 48.32], [-0.27, 4.26, 48.32], [-3.05, 4.26, 46.53], [-1.21, 1.64, 46.52], [-1.32, 7.44, 46.52], [-1.09, 3.69, 46.52], [-0.28, 4.26, 44.72], [-2.12, 6.87, 44.72], [-1.2, 1.65, 42.92], [-3.05, 4.25, 42.92], [-10.57, 4.83, 42.92], [-2.94, 6.3, 42.92], [-2.13, 6.87, 41.12], [-0.27, 4.26, 41.12], [-3.05, 4.26, 39.32], [-1.21, 1.64, 39.32], [-1.32, 7.44, 39.32], [-1.09, 3.69, 39.32], [-0.28, 4.26, 37.52], [-2.12, 6.87, 37.51], [-1.34, 1.7, 35.77], [-3.07, 4.38, 35.73], [-10.31, 4.94, 35.91], [-2.87, 6.44, 35.64], [-2.05, 6.89, 33.77], [-0.18, 4.21, 34.27], [-2.99, 4.29, 32.7], [-1.19, 1.46, 32.33], [-1.39, 7.3, 31.81], [-1.09, 3.47, 32.65], [-9.8, 1.68, 30.68], [-6.26, 3.9, 54.79], [-6.59, 1.57, 53.54], [-4.89, 7.03, 53.56], [-4.8, 4.97, 53.65], [-4.61, 1.18, 53.87], [-3.89, 1.69, 52.02], [-5.63, 4.39, 51.83], [-4.89, 6.88, 50.13], [-6.73, 1.64, 50.13], [-3.18, 2.2, 50.14], [-6.6, 3.7, 50.14], [-5.83, 4.26, 48.32], [-3.97, 1.64, 48.32], [-6.75, 1.65, 46.53], [-4.9, 6.87, 46.52], [-5.02, 4.83, 46.52], [-4.78, 1.07, 46.52], [-3.98, 1.64, 44.72], [-5.81, 4.26, 44.72], [-4.9, 6.88, 42.92], [-6.75, 1.64, 42.92], [-3.17, 2.21, 42.92], [-6.63, 3.69, 42.92], [-5.83, 4.26, 41.12], [-3.97, 1.64, 41.12], [-6.75, 1.65, 39.32], [-4.9, 6.87, 39.32], [-5.02, 4.83, 39.32], [-4.78, 1.07, 39.32], [-3.98, 1.64, 37.52], [-5.81, 4.26, 37.51], [-4.89, 6.88, 35.64], [-6.72, 1.5, 35.65], [-3.3, 2.32, 35.71], [-6.47, 3.55, 35.68], [-5.84, 4.35, 33.87], [-4.02, 1.69, 33.88], [-6.69, 1.79, 32.33], [-4.75, 7.09, 32.17], [-4.89, 5.03, 32.16], [-4.69, 1.29, 31.95], [-2.46, 6.2, 30.27], [-9.96, 1.29, 54.79], [-10.29, 6.8, 53.54], [-8.58, 4.42, 53.56], [-8.49, 2.36, 53.65], [-8.31, 6.41, 53.87], [-7.59, 6.92, 52.02], [-9.33, 1.78, 51.83], [-8.58, 4.27, 50.13], [-10.42, 6.87, 50.13], [-6.87, 7.43, 50.14], [-10.3, 1.08, 50.14], [-9.53, 1.64, 48.32], [-7.66, 6.87, 48.32], [-10.45, 6.88, 46.53], [-8.6, 4.25, 46.52], [-8.72, 2.21, 46.52], [-8.48, 6.3, 46.52], [-7.68, 6.87, 44.72], [-9.51, 1.64, 44.72], [-8.6, 4.26, 42.92], [-10.45, 6.87, 42.92], [-6.87, 7.44, 42.92], [-10.33, 1.07, 42.92], [-9.53, 1.64, 41.12], [-7.66, 6.87, 41.12], [-10.45, 6.88, 39.32], [-8.6, 4.25, 39.32], [-8.72, 2.21, 39.32], [-8.48, 6.3, 39.32], [-7.68, 6.87, 37.52], [-9.51, 1.64, 37.51], [-8.39, 4.25, 35.76], [-10.41, 6.97, 35.84], [-6.92, 7.28, 35.62], [-10.46, 1.15, 35.77], [-9.48, 1.69, 34.05], [-7.62, 7.01, 33.66], [-10.45, 6.97, 31.87], [-8.75, 4.57, 32.77], [-8.65, 2.44, 32.35], [-8.42, 6.63, 31.76], [-3.39, 2.36, 30.59]], "largest_force_eV_per_A": 0.02}, "notes_on_the_results": {"known_limit": "No atom of Cu₃VSe₄ moved so far in the joined cell, so that slab may have rearranged differently there, or not at all.", "warnings": ["Cu₃VSe₄'s bare levels, and so the dipole, are those of its partly filled plane, and may be far from a real surface's. So may the line-up, where the crystals hardly bond.", "Ag₂O's bare levels, and so the dipole, are those of its partly filled plane, and may be far from a real surface's. So may the line-up, where the crystals hardly bond.", "The joined cell has rearranged, moving an atom of Cu in Cu₃VSe₄ by 2.3 Å and an atom of Ag in Ag₂O by 3.1 Å, and another search could end elsewhere.", "Alone, the slab of Cu₃VSe₄ has rearranged, moving an atom of Cu by 3.9 Å, much as in the joined cell. Its bare levels are that slab's, and the work is measured against it.", "Alone, the slab of Ag₂O has rearranged, moving an atom of Ag by 2.3 Å. Its bare levels are that slab's, and the work is measured against it."]}, "run_times": ["structure search with the learned potential PET-MAD and D3 (222 atoms): 498 s on 16 vCPUs (AMD EPYC).", "r²SCAN+rVV10 potentials and edges of a bulk crystal in our DFT code, 2 runs (6 to 8 atoms): 4 to 6 s each on 16 vCPUs (AMD EPYC, Intel Xeon).", "HSE06 band edges of a bulk crystal in our DFT code, 2 runs (6 to 8 atoms): 6 to 11 s each on 16 vCPUs (AMD EPYC, Intel Xeon).", "r²SCAN+rVV10 relaxation of a slab in our DFT code, 3 runs (96 to 222 atoms): 250 to 1,144 s each on 16 vCPUs (AMD EPYC, Intel Xeon).", "r²SCAN+rVV10 single point of a slab in our DFT code, 3 runs (96 to 222 atoms): 95 to 681 s each on 16 vCPUs (AMD EPYC)."]}